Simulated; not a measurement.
{"series": "Adsorption of AlCl3 on monoclinic ZrO₂(001)", "what_changes": "how the surface is ended", "about": "These values are gathered from the members' own records, and the series may have further members that aren't given here. A pair of members is compared in the methods that have both. The methods disagree on it if two put it in opposite orders, each by more than any stated margin, and it's otherwise too close to tell if one is within that margin. Signs are counted likewise. A percentage is null where the mean size is within the margin. Agreement between methods doesn't show that they're right.", "quantities": [{"quantity": "adsorption energy, in eV", "methods_and_checks": ["Plane-wave PAW DFT, with one adsorbate in a periodic slab's cell. A learned potential proposed the poses, r²SCAN+rVV10 relaxed the best, and the other functionals took its lowest structure, which they relaxed again on metals and left as it was elsewhere, so another form may be lower in them. Each value is for the lowest structure found in which the adsorbate stays whole, counted from the clean slab and the free adsorbate, and is negative for binding. A member that reacted in every start, or in effect in its lowest structure, is missing. Reactions weren't searched for and no barrier was calculated, so a member with no remark on a lower product may be only metastable too. Members can also differ in their cell, as each one's coverage shows, and unlike surfaces in their slab's thickness and in how fully they're ended."], "members": [{"member": "bare monoclinic ZrO₂(001)", "note": "0.9 per nm²; Cl bonded to the surface's Zr at 2.59 Å; counted from a metastable form of the clean slab; counted from the monomer, though its vapour can be largely dimers; the search also met a lower product of a reaction, at -4.98 eV in r²SCAN+rVV10; its class is unchecked against measurements", "r²SCAN+rVV10": -3.66, "rev-vdW-DF2": -3.12, "RPBE-D3": -2.58, "HSE06-D3": -3.91, "ωB97M-V": -3.79}, {"member": "fluorinated monoclinic ZrO₂(001), with 7.5 bridging F per nm²", "note": "0.9 per nm²; Al bonded to the surface's O at 1.77 Å; counted from the monomer, though its vapour can be largely dimers; its class is unchecked against measurements", "r²SCAN+rVV10": -2.31, "rev-vdW-DF2": -1.94, "RPBE-D3": -1.66, "HSE06-D3": -2.45, "ωB97M-V": -2.38}, {"member": "hydroxylated monoclinic ZrO₂(001), with 7.5 bridging OH per nm²", "note": "0.9 per nm²; Cl bonded to the surface's Zr at 2.67 Å, hydrogen-bonded; counted from the monomer, though its vapour can be largely dimers; its class is unchecked against measurements", "r²SCAN+rVV10": -2.84, "rev-vdW-DF2": -2.41, "RPBE-D3": -2.1, "HSE06-D3": -3.01, "ωB97M-V": -2.92}], "agreement": {"margin": 0.05, "all methods": {"on_each_member's_sign": {"agree": 3, "disagree": 0}, "on_each_pair's_order": {"agree": 3, "disagree": 0}}, "rev-vdW-DF2 against r²SCAN+rVV10": {"on_each_member's_sign": {"agree": 3, "disagree": 0}, "on_each_pair's_order": {"agree": 3, "disagree": 0}, "mean_difference": 0.447, "mean_absolute_difference_as_percent_of_the_mean_size": 15.2, "mean_absolute_difference_in_changes_between_members_as_percent_of_their_mean_size": 12.6}, "RPBE-D3 against r²SCAN+rVV10": {"on_each_member's_sign": {"agree": 3, "disagree": 0}, "on_each_pair's_order": {"agree": 3, "disagree": 0}, "mean_difference": 0.823, "mean_absolute_difference_as_percent_of_the_mean_size": 28.0, "mean_absolute_difference_in_changes_between_members_as_percent_of_their_mean_size": 31.9}, "HSE06-D3 against r²SCAN+rVV10": {"on_each_member's_sign": {"agree": 3, "disagree": 0}, "on_each_pair's_order": {"agree": 3, "disagree": 0}, "mean_difference": -0.187, "mean_absolute_difference_as_percent_of_the_mean_size": 6.4, "mean_absolute_difference_in_changes_between_members_as_percent_of_their_mean_size": 8.1}, "ωB97M-V against r²SCAN+rVV10": {"on_each_member's_sign": {"agree": 3, "disagree": 0}, "on_each_pair's_order": {"agree": 3, "disagree": 0}, "mean_difference": -0.0933, "mean_absolute_difference_as_percent_of_the_mean_size": 3.2, "mean_absolute_difference_in_changes_between_members_as_percent_of_their_mean_size": 4.4}}}]}